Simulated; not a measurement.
{"formula": "Cm3SiS6Cl", "space_group": "P2_1", "property": "orbital make-up of the electronic states", "method": {"name": "r²SCAN, with Löwdin's projections of the states", "program": "our DFT code", "known_error": "In our tests on 61 crystals, our DFT code and VASP agreed within 0.05 eV on a centre and 1 point on a share nine times in ten, but another choice of orbitals often changes a share by 10 to 60% of itself, and typically moves a centre by 0.1 eV, or by 0.3 for an early metal's d and 0.7 for a metal's p."}, "notes": ["Our DFT code projects the states on free atoms' orbitals, made orthogonal by Löwdin's method, and our own script averages over energy, so counts and shares are approximate.", "A shell's centre is the mean energy of the middle 80% of its filled states, over all its element's atoms, and its marks are the means around their 10% and 90% points. Its count includes its share of the bonds, so a formally empty shell has one too.", "Energies are from the valence-band top, and states are counted down to −12 eV, or −17 for Cm 6d, Si 3p, S 3p and Cl 3p. A shell may have gaps between its marks, so its centre is a mean and needn't be a level. Weight in a distant band can pull a mark far out, and the centre too.", "In reality the 5f states of Cm are much changed by spin–orbit coupling and by correlation, which are left out, so their figures are only a rough guide.", "The shares of the highest filled and the lowest empty state are means over any states that are degenerate with them. Those within 0.3 eV can differ, since a flatter band nearby can outweigh that state.", "The rest of the states lies in shells that aren't named, such as most elements' outer s, or in no orbital, as between the atoms. Most metals' empty p shells aren't projected on, so their neighbours' counts and shares take in part of that weight.", "The d shell of Cm is wide enough to take in part of the neighbours' states, so its weight in the filled states can be too high.", "The remaining notes are on the crystal's structure and ground state.", "Nearly all the compounds of Cm from which the hull is built are copies of like elements' compounds, so a missing competing phase is likelier than usual.", "The gap in r²SCAN is typically 20 to 30% too narrow, by our tests.", "r²SCAN can choose the wrong magnetic order, or give one to a crystal that really has none."], "caution": "The crystal's structure or ground state is in some doubt; see the notes after the results.", "structure": {"cell": {"a": 9.877, "b": 5.732, "c": 9.967, "beta": 118.35}, "sites": [["Cm", "2a", 0.138, 0, 0.3632], ["Cm", "2a", 0.2248, 0.998, 0.8751], ["Cm", "2a", 0.3537, 0.5024, 0.2345], ["Si", "2a", 0.338, 0.5852, 0.6709], ["S", "2a", 0.0924, 0.4739, 0.2613], ["S", "2a", 0.1146, 0.7285, 0.5954], ["S", "2a", 0.2558, 0.9703, 0.1629], ["S", "2a", 0.3335, 0.219, 0.6697], ["S", "2a", 0.4197, 0.7332, 0.5256], ["S", "2a", 0.4745, 0.7313, 0.8931], ["Cl", "2a", 0.1554, 0.4701, 0.912]], "relaxed_in": "r²SCAN", "starting_structure": "a guess, made by putting other elements into another crystal's structure, with its cell estimated from like compounds, by learned potentials and a fit to DFT's volumes"}, "values": {"filled_shells": {"Cm 6d": {"electrons_per_atom": 1.8, "centre_eV": null, "lower_mark_eV": null, "upper_mark_eV": -1.0}, "Cm 5f": {"electrons_per_atom": 7.1, "centre_eV": -2.57, "lower_mark_eV": -3.0, "upper_mark_eV": -1.9}, "Si 3p": {"electrons_per_atom": 2.1, "centre_eV": null, "lower_mark_eV": null, "upper_mark_eV": -2.9}, "S 3p": {"electrons_per_atom": 4.6, "centre_eV": -2.25, "lower_mark_eV": -4.8, "upper_mark_eV": -0.6}, "Cl 3p": {"electrons_per_atom": 5.3, "centre_eV": -4.1, "lower_mark_eV": -4.9, "upper_mark_eV": -2.2}}, "shares_within_0.3_eV_of_the_valence_band_top_percent": {"S 3p": 84, "Cm 5f": 7, "Cm 6d": 6, "Cl 3p": 1, "the rest": 3}, "shares_within_0.3_eV_of_the_conduction_band_bottom_percent": {"Cm 5f": 65, "Cm 6d": 25, "S 3p": 3, "Si 3p": 1, "the rest": 7}, "shares_of_the_highest_filled_state_percent": {"S 3p": 88, "Cm 6d": 5, "Cm 5f": 4, "the rest": 3}, "shares_of_the_lowest_empty_state_percent": {"Cm 6d": 58, "Cm 5f": 25, "S 3p": 4, "Si 3p": 2, "the rest": 11}}, "ground_state": {"method": "r²SCAN", "program": "our DFT code", "energy_above_hull_meV_per_atom": 19, "magnetic_order": "antiferromagnetic"}, "notes_on_the_results": {"notes": ["Part of Cm 6d lies far down, among the s bands, which pull its lower mark down to −12.3 eV, and can pull its centre too, which comes out at −4.04 eV, so neither is given as a value.", "Part of Si 3p lies far down, among the s bands, which pull its lower mark down to −12.7 eV, and can pull its centre too, which comes out at −7.03 eV, so neither is given as a value.", "The remaining notes are on the crystal's structure and ground state.", "The crystal lies 19 meV per atom above another structure of this formula, one built by analogy with a form of Nd₃SiS₆Cl, in space group Pnma."]}, "run_times": {"this_property": ["Our DFT code, r²SCAN single point with density of states (22 atoms, 45 k-points, 490-point k-mesh for the density of states, spin-polarised): 16 min on 16 vCPUs (Intel Xeon)."]}}